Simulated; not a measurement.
{"material": "P-3m1 HfSe₂(0001) on Cmcm Ta₃N₅(001)", "family": "junctions of semiconductors and insulators", "design": {"substrate": "Ta3N5", "film": "HfSe2", "fit": 1}, "method": "One abrupt interface between two stoichiometric slabs in vacuum, at 0 K, with the film strained to the substrate. Indices are on the axes of each space group's standard setting. Each crystal was relaxed beforehand in r²SCAN+rVV10 in VASP. The learned potential PET-MAD ranked its faces and endings, and with D3 chose the arrangement, and but for magnetic metals and some other magnets set the film's thinning and inner displacements and each slab's far face, which DFT holds as they are. r²SCAN+rVV10 in our DFT code (PAW, 480 eV, dipole correction) relaxed up to 6 Å on each side of the interface, and the same atoms of each slab alone, for up to three pairs of endings. The values are those of the pair with the highest work of separation less the cost of its two cuts, which is the potential's less what the bare slabs gain in DFT. Band edges are those of the unstrained bulk crystals in HSE06, plus any spin–orbit shift from r²SCAN in VASP, lined up by the atoms' potentials in each slab's middle, and followed to the interface along any field there.", "check_against_measurements": {"summary": "The valence offsets were compared with published measurements on 103 pairs, whatever face was measured, and the conduction offsets on 40, many of them derived from measured gaps. They were 0.91 and 0.93 eV off (root mean square). Half of the valence offsets were within 0.38 eV, but 19 missed by over 1 eV, and the worst by 3.9 eV. Sorted afterwards, those with a face that is said to be made neutral by a partly filled plane, or with a warning of a field, did no better than predicting no change, and those with a gap of over 6 eV were about 1.2 eV off. The work and the dipole are unchecked. About a fifth of the library was added after this comparison: most of its magnets, ordered alloys and semimetals, every crystal of over 24 atoms, and those with Pr, Nd or a noble gas.", "properties": {"valence offset": {"bar": "missed, with a mean error in a change of 0.92 eV, against a bar of 0.35 and 1.76 for predicting no change", "least_change_taken_as_resolved": "0.95 eV"}, "conduction offset": {"bar": "missed, with a mean error in a change of 0.70 eV, against a bar of 0.35 and 1.42 for predicting no change", "least_change_taken_as_resolved": "0.95 eV"}}}, "known_limit": "Our DFT code often warns that a k-mesh, which is shifted off Γ, lacks the crystal's symmetry. For 107 bulk crystals with that warning, the HSE06 gaps were within 0.1 eV of VASP's. Its effect on the slabs is untested.", "warnings": ["Nothing tests how far the two crystals would react in time, or whether this interface could be grown. Other faces, endings or oxygen contents can give very different values."], "caution": "Some of these results are doubtful; see the notes after them.", "substrate": {"formula": "Ta3N5", "space_group": "Cmcm", "lattice_lengths_A": [3.874, 10.24, 10.272], "face": "(001)", "cells_in_the_ending": 1, "outer_planes_before_relaxing": "TaN, N at 0.6 Å, TaN at 2.0 Å", "on_the_relaxed_bare_face": "each element's outermost atom lies at a depth of 0.0 Å for N and 0.2 Å for Ta", "hse06_gap_eV": 2.24, "r2scan_rvv10_gap_without_spin_orbit_coupling_eV": 1.58, "spin_orbit_coupling_included": true, "bare_ionisation_energy_eV": 5.39, "bare_electron_affinity_eV": 3.15}, "film": {"formula": "HfSe2", "space_group": "P-3m1", "lattice_lengths_A": [3.755, 3.755, 6.19], "face": "(0001)", "cells_in_the_ending": 1, "outer_planes_before_relaxing": "Se, Hf at 1.6 Å", "on_the_relaxed_bare_face": "each element's outermost atom lies at a depth of 0.0 Å for Se and 1.5 Å for Hf", "note": "The lattice lengths are the unstrained crystal's, and the bare levels the strained film's.", "hse06_gap_eV": 1.0, "r2scan_rvv10_gap_without_spin_orbit_coupling_eV": 0.78, "spin_orbit_coupling_included": true, "bare_ionisation_energy_eV": 6.04, "bare_electron_affinity_eV": 5.04}, "fit": "6 cells of HfSe₂(0001) on 4 of Ta₃N₅(001), with [11-20] along [100], in 79.3 Å² and 232 atoms; the film is strained by +5.0% and +3.2% in the plane and −2.8% along its normal", "values": {"valence_offset_eV": -0.66, "conduction_offset_eV": -1.9, "work_of_separation_J_per_m2": 0.46, "shortest_distance_across_A": 2.95, "interface_dipole_eV": -0.01, "alignment": "staggered (type II), with the lower conduction edge in HfSe₂ and the higher valence edge in Ta₃N₅"}, "standard_errors": {"valence_offset_eV": 0.2, "conduction_offset_eV": 0.2, "interface_dipole_eV": 0.2}, "definitions": {"valence_offset_eV": "The film's valence edge less the substrate's.", "conduction_offset_eV": "The film's conduction edge less the substrate's.", "work_of_separation_J_per_m2": "The energy to part the interface into two relaxed slabs, with the film still strained.", "shortest_distance_across_A": "The shortest distance between an atom of the substrate and one of the film.", "interface_dipole_eV": "How far joining raises the film's levels against the substrate's, from where a common vacuum level puts them.", "standard_errors": "Rough allowances for tied endings, a field in a slab, charge in r²SCAN's bands or a semimetal's gap on the k-mesh. They aren't statistical, and leave out the method's own error."}, "search": ["the learned potential PET-MAD, with D3's dispersion, relaxed 32 placings, and has a work of separation of 0.69 J/m² for this one", "Ta₃N₅ ends, before relaxing and in one cell of its face, in TaN, N at 0.6 Å, TaN at 2.0 Å", "HfSe₂ ends, before relaxing and in one cell of its face, in Se, Hf at 1.6 Å"], "other_endings": [], "bonding": "shortest distance across 2.95 Å (Se–Ta, the film's atom first); contacts within 1.17 times their covalent radii and 0.7 Å of both atoms' shortest: Se–Ta 5.0 per nm² at 2.95–3.06 Å", "structure": {"cell_A": [[3.874, 0.0, 0.0], [0.0, 20.481, 0.0], [0.0, 0.0, 61.44]], "symbols": "Ta N N Ta N N N Ta Ta N N Ta N N N Ta Ta N N Ta N N N Ta Ta N N Ta N N N Ta Ta N N Ta N N N Ta Ta N N Ta N N N Ta Ta N N Ta N N N Ta Ta N N Ta N N N Ta Ta N N Ta N N N Ta Ta N N Ta N N N Ta Ta N N Ta N N N Ta Ta N N Ta N N N Ta Ta N N Ta N N N Ta Ta N N Ta N N N Ta Ta N N Ta N N N Ta Ta N N Ta N N N Ta Ta N N Ta N N N Ta Ta N N Ta N N N Ta Ta N N Ta N N N Ta Ta N N Ta N N N Ta Se Hf Se Se Hf Se Se Hf Se Se Hf Se Se Hf Se Se Hf Se Se Hf Se Se Hf Se Se Hf Se Se Hf Se Se Hf Se Se Hf Se Se Hf Se Se Hf Se Se Hf Se Se Hf Se Se Hf Se Se Hf Se Se Hf Se Se Hf Se Se Hf Se Se Hf Se Se Hf Se Se Hf Se", "substrate_atoms": 160, "positions_from_the_learned_potential_A": [[3.87, 11.7, 6.92], [1.93, 12.26, 6.65], [1.94, 15.06, 7.38], [1.94, 13.48, 8.48], [3.87, 12.75, 8.59], [1.94, 14.9, 9.99], [1.94, 12.23, 10.39], [0.0, 11.62, 10.59], [1.94, 13.99, 11.8], [0.0, 13.4, 11.94], [0.0, 10.72, 12.41], [0.0, 12.26, 13.75], [1.94, 12.93, 13.75], [0.0, 10.72, 15.1], [0.0, 13.4, 15.56], [1.94, 13.99, 15.7], [3.87, 11.61, 16.94], [1.94, 12.2, 17.08], [1.94, 14.88, 17.55], [1.94, 13.34, 18.89], [0.0, 12.67, 18.89], [1.94, 14.88, 20.23], [1.94, 12.2, 20.7], [3.87, 11.61, 20.84], [1.94, 13.99, 22.07], [0.0, 13.4, 22.21], [0.0, 10.72, 22.68], [0.0, 12.26, 24.02], [1.94, 12.93, 24.02], [0.0, 10.72, 25.37], [0.0, 13.4, 25.84], [1.94, 13.99, 25.98], [0.03, 11.6, 27.2], [1.97, 12.21, 27.36], [1.98, 14.89, 27.78], [2.02, 13.41, 29.27], [0.08, 12.7, 29.17], [1.96, 15.01, 30.37], [2.06, 12.21, 30.98], [0.1, 11.65, 30.89], [1.93, 16.82, 6.92], [3.87, 17.38, 6.65], [3.87, 20.18, 7.38], [3.87, 18.6, 8.48], [1.94, 17.87, 8.59], [0.0, 20.02, 9.99], [3.87, 17.35, 10.39], [1.94, 16.74, 10.59], [0.0, 19.11, 11.8], [1.94, 18.52, 11.94], [1.94, 15.84, 12.41], [1.94, 17.38, 13.75], [0.0, 18.05, 13.75], [1.94, 15.84, 15.1], [1.94, 18.52, 15.56], [0.0, 19.11, 15.7], [1.94, 16.73, 16.94], [0.0, 17.32, 17.08], [3.87, 20.0, 17.55], [3.87, 18.46, 18.89], [1.94, 17.79, 18.89], [3.87, 20.0, 20.23], [0.0, 17.32, 20.7], [1.94, 16.73, 20.84], [0.0, 19.11, 22.07], [1.94, 18.52, 22.21], [1.94, 15.84, 22.68], [1.94, 17.38, 24.02], [0.0, 18.05, 24.02], [1.94, 15.84, 25.37], [1.94, 18.52, 25.84], [0.0, 19.11, 25.98], [1.96, 16.73, 27.21], [0.02, 17.34, 27.38], [0.02, 20.01, 27.8], [0.03, 18.55, 29.33], [1.97, 17.83, 29.21], [3.79, 20.12, 30.46], [0.06, 17.32, 31.04], [1.98, 16.73, 30.9], [3.87, 1.46, 6.92], [1.93, 2.02, 6.65], [1.94, 4.82, 7.38], [1.94, 3.24, 8.48], [3.87, 2.51, 8.59], [1.94, 4.66, 9.99], [1.94, 1.99, 10.39], [0.0, 1.38, 10.59], [1.94, 3.75, 11.8], [0.0, 3.16, 11.94], [0.0, 0.48, 12.41], [0.0, 2.02, 13.75], [1.94, 2.69, 13.75], [0.0, 0.48, 15.1], [0.0, 3.16, 15.56], [1.94, 3.75, 15.7], [3.87, 1.37, 16.94], [1.94, 1.96, 17.08], [1.94, 4.64, 17.55], [1.94, 3.1, 18.89], [0.0, 2.43, 18.89], [1.94, 4.64, 20.23], [1.94, 1.96, 20.7], [3.87, 1.37, 20.84], [1.94, 3.75, 22.07], [0.0, 3.16, 22.21], [0.0, 0.48, 22.68], [0.0, 2.02, 24.02], [1.94, 2.69, 24.02], [0.0, 0.48, 25.37], [0.0, 3.16, 25.84], [1.94, 3.75, 25.98], [3.85, 1.36, 27.21], [1.9, 1.97, 27.36], [1.9, 4.65, 27.78], [1.86, 3.17, 29.27], [3.79, 2.46, 29.17], [1.91, 4.76, 30.37], [1.82, 1.97, 30.98], [3.77, 1.41, 30.9], [1.93, 6.58, 6.92], [3.87, 7.14, 6.65], [3.87, 9.94, 7.38], [3.87, 8.36, 8.48], [1.94, 7.63, 8.59], [0.0, 9.78, 9.99], [3.87, 7.11, 10.39], [1.94, 6.5, 10.59], [0.0, 8.87, 11.8], [1.94, 8.28, 11.94], [1.94, 5.6, 12.41], [1.94, 7.14, 13.75], [0.0, 7.81, 13.75], [1.94, 5.6, 15.1], [1.94, 8.28, 15.56], [0.0, 8.87, 15.7], [1.94, 6.49, 16.94], [0.0, 7.08, 17.08], [3.87, 9.76, 17.55], [3.87, 8.22, 18.89], [1.94, 7.55, 18.89], [3.87, 9.76, 20.23], [0.0, 7.08, 20.7], [1.94, 6.49, 20.84], [0.0, 8.87, 22.07], [1.94, 8.28, 22.21], [1.94, 5.6, 22.68], [1.94, 7.14, 24.02], [0.0, 7.81, 24.02], [1.94, 5.6, 25.37], [1.94, 8.28, 25.84], [0.0, 8.87, 25.98], [1.92, 6.49, 27.21], [3.86, 7.1, 27.38], [3.87, 9.77, 27.79], [3.85, 8.31, 29.33], [1.9, 7.59, 29.21], [0.08, 9.88, 30.46], [3.82, 7.07, 31.04], [1.89, 6.49, 30.9], [2.9, 13.31, 54.79], [0.96, 14.45, 53.31], [0.96, 12.19, 51.83], [2.91, 13.33, 48.73], [0.97, 14.48, 47.25], [0.97, 12.2, 45.76], [2.91, 13.33, 42.71], [0.97, 14.48, 41.23], [0.97, 12.2, 39.74], [2.68, 13.38, 36.57], [0.75, 14.54, 35.14], [0.71, 12.18, 33.68], [0.97, 9.9, 54.79], [2.9, 11.04, 53.31], [2.9, 8.77, 51.83], [0.97, 9.92, 48.73], [2.91, 11.06, 47.25], [2.91, 8.79, 45.76], [0.97, 9.92, 42.71], [2.91, 11.06, 41.23], [2.91, 8.79, 39.74], [0.8, 9.95, 36.7], [2.7, 11.02, 35.21], [2.86, 8.83, 33.68], [2.9, 6.48, 54.79], [0.96, 7.62, 53.31], [0.96, 5.36, 51.83], [2.91, 6.5, 48.73], [0.97, 7.65, 47.25], [0.97, 5.38, 45.76], [2.91, 6.5, 42.71], [0.97, 7.65, 41.23], [0.97, 5.38, 39.74], [2.95, 6.52, 36.64], [0.97, 7.72, 35.21], [1.17, 5.46, 33.63], [0.97, 3.07, 54.79], [2.9, 4.21, 53.31], [2.9, 1.95, 51.83], [0.97, 3.09, 48.73], [2.91, 4.24, 47.25], [2.91, 1.96, 45.76], [0.97, 3.09, 42.71], [2.91, 4.24, 41.23], [2.91, 1.96, 39.74], [1.19, 3.14, 36.58], [3.12, 4.3, 35.14], [3.16, 1.95, 33.68], [2.9, 20.14, 54.79], [0.96, 0.8, 53.31], [0.96, 19.01, 51.83], [2.91, 20.16, 48.73], [0.97, 0.82, 47.25], [0.97, 19.03, 45.76], [2.91, 20.16, 42.71], [0.97, 0.82, 41.23], [0.97, 19.03, 39.74], [3.07, 20.19, 36.7], [1.17, 0.79, 35.21], [1.01, 19.07, 33.68], [0.97, 16.72, 54.79], [2.9, 17.87, 53.31], [2.9, 15.6, 51.83], [0.97, 16.74, 48.73], [2.91, 17.89, 47.25], [2.91, 15.62, 45.76], [0.97, 16.74, 42.71], [2.91, 17.89, 41.23], [2.91, 15.62, 39.74], [0.92, 16.76, 36.64], [2.9, 17.96, 35.21], [2.7, 15.7, 33.63]], "relaxed_positions_A": [[3.87, 11.7, 6.92], [1.93, 12.26, 6.65], [1.94, 15.06, 7.38], [1.94, 13.48, 8.48], [3.87, 12.75, 8.59], [1.94, 14.9, 9.99], [1.94, 12.23, 10.39], [0.0, 11.62, 10.59], [1.94, 13.99, 11.8], [0.0, 13.4, 11.94], [0.0, 10.72, 12.41], [0.0, 12.26, 13.75], [1.94, 12.93, 13.75], [0.0, 10.72, 15.1], [0.0, 13.4, 15.56], [1.94, 13.99, 15.7], [3.87, 11.61, 16.94], [1.94, 12.2, 17.08], [1.94, 14.88, 17.55], [1.94, 13.34, 18.89], [0.0, 12.67, 18.89], [1.94, 14.88, 20.23], [1.94, 12.2, 20.7], [3.87, 11.61, 20.84], [1.94, 13.99, 22.07], [0.0, 13.4, 22.21], [0.0, 10.72, 22.68], [0.0, 12.26, 24.02], [1.94, 12.93, 24.02], [0.0, 10.72, 25.37], [0.0, 13.4, 25.84], [1.94, 13.99, 25.98], [0.02, 11.62, 27.18], [1.96, 12.21, 27.37], [1.97, 14.89, 27.79], [2.01, 13.45, 29.24], [0.07, 12.71, 29.17], [1.98, 15.01, 30.41], [2.05, 12.24, 31.0], [0.1, 11.68, 30.88], [1.93, 16.82, 6.92], [3.87, 17.38, 6.65], [3.87, 20.18, 7.38], [3.87, 18.6, 8.48], [1.94, 17.87, 8.59], [0.0, 20.02, 9.99], [3.87, 17.35, 10.39], [1.94, 16.74, 10.59], [0.0, 19.11, 11.8], [1.94, 18.52, 11.94], [1.94, 15.84, 12.41], [1.94, 17.38, 13.75], [0.0, 18.05, 13.75], [1.94, 15.84, 15.1], [1.94, 18.52, 15.56], [0.0, 19.11, 15.7], [1.94, 16.73, 16.94], [0.0, 17.32, 17.08], [3.87, 20.0, 17.55], [3.87, 18.46, 18.89], [1.94, 17.79, 18.89], [3.87, 20.0, 20.23], [0.0, 17.32, 20.7], [1.94, 16.73, 20.84], [0.0, 19.11, 22.07], [1.94, 18.52, 22.21], [1.94, 15.84, 22.68], [1.94, 17.38, 24.02], [0.0, 18.05, 24.02], [1.94, 15.84, 25.37], [1.94, 18.52, 25.84], [0.0, 19.11, 25.98], [1.95, 16.75, 27.18], [0.01, 17.34, 27.39], [0.01, 20.01, 27.8], [0.02, 18.59, 29.28], [1.96, 17.84, 29.2], [3.8, 20.13, 30.47], [0.05, 17.35, 31.06], [1.98, 16.77, 30.89], [3.87, 1.46, 6.92], [1.93, 2.02, 6.65], [1.94, 4.82, 7.38], [1.94, 3.24, 8.48], [3.87, 2.51, 8.59], [1.94, 4.66, 9.99], [1.94, 1.99, 10.39], [0.0, 1.38, 10.59], [1.94, 3.75, 11.8], [0.0, 3.16, 11.94], [0.0, 0.48, 12.41], [0.0, 2.02, 13.75], [1.94, 2.69, 13.75], [0.0, 0.48, 15.1], [0.0, 3.16, 15.56], [1.94, 3.75, 15.7], [3.87, 1.37, 16.94], [1.94, 1.96, 17.08], [1.94, 4.64, 17.55], [1.94, 3.1, 18.89], [0.0, 2.43, 18.89], [1.94, 4.64, 20.23], [1.94, 1.96, 20.7], [3.87, 1.37, 20.84], [1.94, 3.75, 22.07], [0.0, 3.16, 22.21], [0.0, 0.48, 22.68], [0.0, 2.02, 24.02], [1.94, 2.69, 24.02], [0.0, 0.48, 25.37], [0.0, 3.16, 25.84], [1.94, 3.75, 25.98], [3.85, 1.38, 27.18], [1.91, 1.97, 27.37], [1.91, 4.65, 27.79], [1.86, 3.21, 29.24], [3.8, 2.47, 29.17], [1.9, 4.77, 30.41], [1.83, 2.0, 31.0], [3.78, 1.44, 30.88], [1.93, 6.58, 6.92], [3.87, 7.14, 6.65], [3.87, 9.94, 7.38], [3.87, 8.36, 8.48], [1.94, 7.63, 8.59], [0.0, 9.78, 9.99], [3.87, 7.11, 10.39], [1.94, 6.5, 10.59], [0.0, 8.87, 11.8], [1.94, 8.28, 11.94], [1.94, 5.6, 12.41], [1.94, 7.14, 13.75], [0.0, 7.81, 13.75], [1.94, 5.6, 15.1], [1.94, 8.28, 15.56], [0.0, 8.87, 15.7], [1.94, 6.49, 16.94], [0.0, 7.08, 17.08], [3.87, 9.76, 17.55], [3.87, 8.22, 18.89], [1.94, 7.55, 18.89], [3.87, 9.76, 20.23], [0.0, 7.08, 20.7], [1.94, 6.49, 20.84], [0.0, 8.87, 22.07], [1.94, 8.28, 22.21], [1.94, 5.6, 22.68], [1.94, 7.14, 24.02], [0.0, 7.81, 24.02], [1.94, 5.6, 25.37], [1.94, 8.28, 25.84], [0.0, 8.87, 25.98], [1.92, 6.51, 27.18], [3.86, 7.1, 27.39], [3.86, 9.77, 27.8], [3.86, 8.35, 29.28], [1.91, 7.6, 29.2], [0.07, 9.89, 30.47], [3.82, 7.1, 31.06], [1.89, 6.53, 30.89], [2.9, 13.29, 54.8], [0.96, 14.43, 53.32], [0.96, 12.17, 51.84], [2.9, 13.31, 48.74], [0.97, 14.46, 47.26], [0.97, 12.18, 45.77], [2.9, 13.31, 42.72], [0.97, 14.46, 41.24], [0.97, 12.18, 39.75], [2.71, 13.37, 36.61], [0.78, 14.52, 35.14], [0.75, 12.19, 33.7], [0.96, 9.88, 54.8], [2.89, 11.02, 53.32], [2.9, 8.75, 51.84], [0.97, 9.9, 48.74], [2.9, 11.04, 47.26], [2.9, 8.77, 45.77], [0.97, 9.9, 42.72], [2.9, 11.04, 41.24], [2.9, 8.77, 39.75], [0.82, 9.92, 36.7], [2.73, 11.04, 35.2], [2.87, 8.83, 33.67], [2.9, 6.46, 54.8], [0.96, 7.6, 53.32], [0.96, 5.34, 51.84], [2.9, 6.48, 48.74], [0.97, 7.63, 47.26], [0.97, 5.36, 45.77], [2.9, 6.48, 42.72], [0.97, 7.63, 41.24], [0.97, 5.36, 39.75], [2.94, 6.52, 36.63], [0.96, 7.69, 35.15], [1.14, 5.41, 33.63], [0.96, 3.05, 54.8], [2.89, 4.19, 53.32], [2.9, 1.93, 51.84], [0.97, 3.07, 48.74], [2.9, 4.22, 47.26], [2.9, 1.94, 45.77], [0.97, 3.07, 42.72], [2.9, 4.22, 41.24], [2.9, 1.94, 39.75], [1.16, 3.13, 36.61], [3.09, 4.28, 35.14], [3.12, 1.95, 33.7], [2.9, 20.12, 54.8], [0.96, 0.78, 53.32], [0.96, 18.99, 51.84], [2.9, 20.14, 48.74], [0.97, 0.8, 47.26], [0.97, 19.01, 45.77], [2.9, 20.14, 42.72], [0.97, 0.8, 41.24], [0.97, 19.01, 39.75], [3.04, 20.16, 36.7], [1.14, 0.8, 35.21], [1.0, 19.07, 33.67], [0.96, 16.7, 54.8], [2.89, 17.84, 53.32], [2.9, 15.58, 51.84], [0.97, 16.72, 48.74], [2.9, 17.87, 47.26], [2.9, 15.6, 45.77], [0.97, 16.72, 42.72], [2.9, 17.87, 41.24], [2.9, 15.6, 39.75], [0.92, 16.76, 36.63], [2.9, 17.94, 35.15], [2.73, 15.65, 33.63]], "largest_force_eV_per_A": 0.067}, "notes_on_the_results": {"warnings": ["In the slab of HfSe₂, the elements' potentials have shifted from the bulk's by amounts that differ by 0.33 eV, and their mean places its edges.", "In r²SCAN's narrower gaps the two crystals' bands overlap, so charge that passes between them may make the offsets too small."]}, "run_times": ["structure search with the learned potential PET-MAD and D3 (232 atoms): 637 s on 16 vCPUs (AMD EPYC).", "r²SCAN+rVV10 potentials and edges of a bulk crystal in our DFT code, 2 runs (3 to 16 atoms): 3 to 6 s each on 16 vCPUs (AMD EPYC).", "HSE06 band edges of a bulk crystal in our DFT code, 2 runs (3 to 16 atoms): 6 to 13 s each on 16 vCPUs (AMD EPYC).", "r²SCAN+rVV10 relaxation of a slab in our DFT code, 3 runs (72 to 232 atoms): 186 to 2,224 s each on 16 vCPUs (AMD EPYC, Intel Xeon).", "r²SCAN+rVV10 single point of a slab in our DFT code (232 atoms): 484 s on 60 vCPUs (Intel Xeon).", "r²SCAN+rVV10 single point of a slab in our DFT code, 2 runs (72 to 160 atoms): 131 to 133 s each on 16 vCPUs (AMD EPYC)."]}